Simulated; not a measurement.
{"material": "P6₃/mmc Tc(0001) on F-43m VFeSb(110)", "family": "metals on semiconductors and insulators", "design": {"substrate": "VFeSb", "film": "Tc", "fit": 1}, "method": "One abrupt interface between two stoichiometric slabs in vacuum, at 0 K, with the film strained to the substrate. Indices are on the axes of each space group's standard setting. Each crystal was relaxed beforehand in r²SCAN+rVV10 in VASP. The learned potential PET-MAD ranked its faces and endings, and with D3 chose the arrangement, and but for magnetic metals and some other magnets set the film's thinning and inner displacements and each slab's far face, which DFT holds as they are. r²SCAN+rVV10 in our DFT code (PAW, 480 eV, dipole correction) relaxed up to 6 Å on each side of the interface, and the same atoms of each slab alone, for up to three pairs of endings. The values are those of the pair with the highest work of separation less the cost of its two cuts, which is the potential's less what the bare slabs gain in DFT. Band edges are those of the unstrained bulk crystals in HSE06, plus any spin–orbit shift from r²SCAN in VASP, lined up by the atoms' potentials in each slab's middle, and followed to the interface along any field there.", "check_against_measurements": {"summary": "The barriers were compared with published measurements on 249 pairs, whatever face was measured and with a pair's two barriers related by its measured gap, and were 0.45 eV off for electrons and 0.53 for holes (root mean square), with the largest misses on wide gaps. Their differences between two substrates under one metal beat predicting none, though for electrons only narrowly without the gaps of over 5 eV, but those between two metals on one substrate didn't: they were 0.44 eV off against 0.38, though 70% of those measured at 0.2 eV or more had the right sign. The works were compared with those of 62 pairs, mostly from liquid drops on ceramics or glass and then raised by 28% (the median by which the solid metals' calculated surface energies exceed their liquids' measured surface tensions), and were 0.76 J/m² too high on average, most of all on nitrides, SiC and diamond, and their differences were worse than predicting none (1.04 against 0.54 J/m²). The dipole is unchecked. Where two metals' barriers were calculated to differ by 0.65 eV or more, the measured difference was typically a third of that, so a ranking of metals is the calculation's, and may not hold in real contacts. The 25 electron barriers that were calculated at 0.6 eV or less, with 1.5 eV or more for holes, were 0.5 eV too low on average. About a fifth of the library was added after this comparison: most of its magnets, ordered alloys and semimetals, every crystal of over 24 atoms, and those with Pr, Nd or a noble gas. Eleven electron barriers with those metals, seven of them Cr's, were then 0.77 eV off, or 0.43 without Cr on BN, which was 2.2 eV too low. Three more were stopped unfinished.", "properties": {"electron barrier": {"bar": "missed, with an error in a change of substrate of 0.63 eV, against a bar of 0.40 and 1.31 for predicting no change", "least_change_taken_as_resolved": "0.65 eV"}, "hole barrier": {"bar": "missed, with an error in a change of substrate of 0.80 eV, against a bar of 0.40 and 1.71 for predicting no change", "least_change_taken_as_resolved": "0.8 eV"}}, "failed": {"a barrier's change between two metals on one substrate": "an error of 0.44 eV, against a bar of 0.40 and 0.38 for predicting no change", "work of separation": "an error in a change of 1.04 J/m², against a bar of 0.45 and 0.54 for predicting no change"}}, "known_limit": "Against measurements of liquid metals on crystals with a gap, this method's works of separation did worse than predicting no change. They are those of ideal, clean faces, and can be many times the measured ones, above all on diamond, SiC and nitrides. Our DFT code often warns that a k-mesh, which is shifted off Γ, lacks the crystal's symmetry. For 107 bulk crystals with that warning, the HSE06 gaps were within 0.1 eV of VASP's. Its effect on the slabs is untested.", "warnings": ["Nothing tests how far the two crystals would react in time, or whether this interface could be grown. Other faces, endings or oxygen contents can give very different values."], "caution": "Some of these results are doubtful; see the notes after them.", "substrate": {"formula": "VFeSb", "space_group": "F-43m", "lattice_lengths_A": [5.738, 5.738, 5.738], "face": "(110)", "cells_in_the_ending": 1, "outer_planes_before_relaxing": "VFeSb, VFeSb at 2.0 Å", "on_the_relaxed_bare_face": "each element's outermost atom lies at a depth of 0.0 Å for Sb, 0.5 Å for Fe and 0.5 Å for V", "hse06_gap_eV": 1.44, "r2scan_rvv10_gap_without_spin_orbit_coupling_eV": 0.6, "spin_orbit_coupling_included": true, "bare_ionisation_energy_eV": 4.92, "bare_electron_affinity_eV": 3.48}, "film": {"formula": "Tc", "space_group": "P6_3/mmc", "lattice_lengths_A": [2.733, 2.733, 4.377], "face": "(0001)", "cells_in_the_ending": 1, "outer_planes_before_relaxing": "Tc, Tc at 2.2 Å", "note": "The lattice lengths are the unstrained crystal's, and the bare levels the strained film's.", "bare_work_function_eV": 4.78}, "fit": "11 cells of Tc(0001) on 3 of VFeSb(110), with [5-4-10] along [1-1-2], in 69.9 Å² and 165 atoms; the film is strained by +2.3% and −4.1% in the plane and +0.8% along its normal", "values": {"electron_barrier_eV": 0.57, "hole_barrier_eV": 0.87, "work_of_separation_J_per_m2": 4.25, "shortest_distance_across_A": 2.4, "interface_dipole_eV": 0.73}, "standard_errors": {}, "definitions": {"electron_barrier_eV": "The substrate's conduction edge less the Fermi level.", "hole_barrier_eV": "The Fermi level less the substrate's valence edge.", "work_of_separation_J_per_m2": "The energy to part the interface into two relaxed slabs, with the film still strained.", "shortest_distance_across_A": "The shortest distance between an atom of the substrate and one of the film.", "interface_dipole_eV": "How far joining raises the film's levels against the substrate's, from where a common vacuum level puts them."}, "search": ["the learned potential PET-MAD, with D3's dispersion, relaxed 32 placings, and has a work of separation of 4.55 J/m² for this one", "VFeSb ends, before relaxing and in one cell of its face, in VFeSb, VFeSb at 2.0 Å", "Tc ends, before relaxing and in one cell of its face, in Tc, Tc at 2.2 Å"], "other_endings": [], "bonding": "shortest distance across 2.40 Å (Tc–V, the film's atom first); contacts within 1.17 times their covalent radii and 0.7 Å of both atoms' shortest: Tc–V 12.9 per nm² at 2.40–3.10 Å, Tc–Fe 14.3 per nm² at 2.47–3.12 Å, Tc–Sb 12.9 per nm² at 2.67–3.31 Å", "structure": {"cell_A": [[4.058, 5.738, 0.0], [-8.115, 5.738, 0.0], [0.0, 0.0, 48.0]], "symbols": "V Fe Sb V Fe Sb V Fe Sb V Fe Sb V Fe Sb V Fe Sb V Fe Sb V Fe Sb V Fe Sb V Fe Sb V Fe Sb V Fe Sb V Fe Sb V Fe Sb V Fe Sb V Fe Sb V Fe Sb V Fe Sb V Fe Sb V Fe Sb V Fe Sb V Fe Sb V Fe Sb V Fe Sb V Fe Sb V Fe Sb V Fe Sb V Fe Sb V Fe Sb V Fe Sb V Fe Sb V Fe Sb V Fe Sb Tc Tc Tc Tc Tc Tc Tc Tc Tc Tc Tc Tc Tc Tc Tc Tc Tc Tc Tc Tc Tc Tc Tc Tc Tc Tc Tc Tc Tc Tc Tc Tc Tc Tc Tc Tc Tc Tc Tc Tc Tc Tc Tc Tc Tc Tc Tc Tc Tc Tc Tc Tc Tc Tc Tc Tc Tc Tc Tc Tc Tc Tc Tc Tc Tc Tc", "substrate_atoms": 99, "positions_from_the_learned_potential_A": [[-4.06, 5.59, 7.63], [-2.03, 9.94, 7.63], [-4.06, 8.42, 7.2], [-2.03, 8.59, 9.33], [-4.06, 7.09, 9.41], [-2.03, 5.71, 9.54], [-4.06, 5.7, 11.52], [-2.03, 10.01, 11.54], [-4.06, 8.56, 11.43], [-2.03, 8.61, 13.51], [-4.06, 7.17, 13.51], [-2.03, 5.74, 13.51], [-4.06, 5.74, 15.53], [-6.09, 4.3, 15.53], [-4.06, 8.61, 15.53], [-2.03, 8.61, 17.56], [-4.06, 7.17, 17.56], [-2.03, 5.74, 17.56], [-4.06, 5.74, 19.59], [-6.09, 4.3, 19.59], [-4.06, 8.61, 19.59], [-2.03, 8.61, 21.62], [-4.06, 7.17, 21.62], [-2.03, 5.74, 21.62], [-4.07, 5.75, 23.64], [-2.03, 10.04, 23.64], [-4.06, 8.62, 23.63], [-2.02, 8.59, 25.65], [-4.07, 7.17, 25.6], [-2.04, 5.72, 25.66], [-4.08, 5.7, 27.68], [-5.99, 4.26, 27.75], [-4.01, 8.52, 27.65], [-4.06, 11.33, 7.63], [2.03, 4.2, 7.63], [-0.0, 2.68, 7.2], [-6.09, 8.59, 9.33], [-0.0, 1.35, 9.41], [-6.09, 5.71, 9.54], [-4.06, 11.43, 11.52], [2.03, 4.27, 11.54], [-0.0, 2.83, 11.43], [-6.09, 8.61, 13.51], [0.0, 1.43, 13.51], [-6.09, 5.74, 13.51], [0.0, 0.0, 15.53], [2.03, 4.3, 15.53], [-0.0, 2.87, 15.53], [2.03, 2.87, 17.56], [-0.0, 1.43, 17.56], [-6.09, 5.74, 17.56], [0.0, 0.0, 19.59], [2.03, 4.3, 19.59], [-0.0, 2.87, 19.59], [2.03, 2.87, 21.62], [-0.0, 1.43, 21.62], [-6.09, 5.74, 21.62], [-0.01, 0.01, 23.66], [2.03, 4.31, 23.66], [0.01, 2.87, 23.63], [-6.09, 8.58, 25.69], [0.0, 1.41, 25.62], [-6.09, 5.7, 25.69], [-4.02, 11.35, 27.71], [2.02, 4.3, 27.8], [-0.08, 2.81, 27.64], [-0.0, 5.59, 7.63], [-2.03, 4.2, 7.63], [-0.0, 8.42, 7.2], [-2.03, 2.85, 9.33], [-0.0, 7.09, 9.41], [2.03, 5.71, 9.54], [0.0, 5.7, 11.52], [-2.03, 4.27, 11.54], [-0.0, 8.56, 11.43], [-2.03, 2.87, 13.51], [0.0, 7.17, 13.51], [2.03, 5.74, 13.51], [-0.0, 5.74, 15.53], [-2.03, 4.3, 15.53], [-4.06, 2.87, 15.53], [-2.03, 2.87, 17.56], [-0.0, 7.17, 17.56], [2.03, 5.74, 17.56], [-0.0, 5.74, 19.59], [-2.03, 4.3, 19.59], [-4.06, 2.87, 19.59], [-2.03, 2.87, 21.62], [-0.0, 7.17, 21.62], [2.03, 5.74, 21.62], [0.02, 5.74, 23.65], [-2.03, 4.28, 23.63], [-4.06, 2.88, 23.62], [-2.02, 2.86, 25.61], [0.01, 7.13, 25.57], [2.03, 5.69, 25.73], [-0.05, 5.69, 27.73], [-2.06, 4.4, 27.74], [0.06, 8.51, 27.58], [-5.96, 6.84, 40.8], [-4.42, 6.96, 38.68], [-5.97, 6.82, 36.46], [-4.4, 6.96, 34.29], [-5.93, 6.82, 32.11], [-4.41, 7.0, 29.9], [-5.59, 4.23, 40.8], [-4.05, 4.35, 38.68], [-5.6, 4.21, 36.46], [-4.05, 4.35, 34.29], [-5.61, 4.21, 32.03], [-4.03, 4.32, 29.8], [-3.74, 8.4, 40.8], [-2.2, 8.52, 38.68], [-3.76, 8.39, 36.46], [-2.19, 8.53, 34.3], [-3.73, 8.39, 32.1], [-2.21, 8.51, 29.9], [-3.01, 3.19, 40.8], [-1.47, 3.3, 38.68], [-3.02, 3.17, 36.46], [-1.47, 3.3, 34.26], [-3.07, 3.16, 32.06], [-1.55, 3.26, 29.95], [-1.16, 7.36, 40.8], [0.38, 7.48, 38.68], [-1.17, 7.34, 36.46], [0.38, 7.47, 34.28], [-1.2, 7.33, 32.1], [0.3, 7.37, 29.96], [-3.37, 5.8, 40.8], [-1.84, 5.91, 38.68], [-3.39, 5.78, 36.46], [-1.85, 5.91, 34.3], [-3.41, 5.76, 32.0], [-1.89, 5.92, 29.83], [-0.42, 2.14, 40.8], [1.12, 2.26, 38.68], [-0.44, 2.13, 36.46], [1.12, 2.26, 34.29], [-0.39, 2.14, 32.05], [1.17, 2.25, 29.92], [1.42, 6.32, 40.8], [2.96, 6.43, 38.68], [1.41, 6.3, 36.46], [2.98, 6.44, 34.3], [1.44, 6.29, 32.07], [2.93, 6.46, 29.73], [-0.79, 4.75, 40.8], [0.75, 4.87, 38.68], [-0.8, 4.73, 36.46], [0.74, 4.88, 34.27], [-0.87, 4.74, 32.02], [0.77, 4.84, 29.98], [-4.11, 11.01, 40.8], [-6.63, 5.39, 38.68], [-4.12, 10.99, 36.46], [-6.63, 5.39, 34.28], [-4.12, 11.06, 31.98], [-6.57, 5.46, 29.87], [1.79, 3.71, 40.8], [-4.79, 9.56, 38.68], [1.78, 3.69, 36.46], [-4.77, 9.58, 34.28], [1.81, 3.69, 32.1], [-4.79, 9.62, 30.0]], "relaxed_positions_A": [[-4.06, 5.59, 7.63], [-2.03, 9.94, 7.63], [-4.06, 8.42, 7.2], [-2.03, 8.59, 9.33], [-4.06, 7.09, 9.41], [-2.03, 5.71, 9.54], [-4.06, 5.7, 11.52], [-2.03, 10.01, 11.54], [-4.06, 8.56, 11.43], [-2.03, 8.61, 13.51], [-4.06, 7.17, 13.51], [-2.03, 5.74, 13.51], [-4.06, 5.74, 15.53], [-6.09, 4.3, 15.53], [-4.06, 8.61, 15.53], [-2.03, 8.61, 17.56], [-4.06, 7.17, 17.56], [-2.03, 5.74, 17.56], [-4.06, 5.74, 19.59], [-6.09, 4.3, 19.59], [-4.06, 8.61, 19.59], [-2.03, 8.61, 21.62], [-4.06, 7.17, 21.62], [-2.03, 5.74, 21.62], [-4.06, 5.76, 23.66], [-2.03, 10.05, 23.67], [-4.06, 8.63, 23.63], [-2.02, 8.62, 25.65], [-4.06, 7.19, 25.65], [-2.01, 5.75, 25.71], [-4.1, 5.75, 27.71], [-6.04, 4.34, 27.8], [-4.03, 8.56, 27.69], [-4.06, 11.33, 7.63], [2.03, 4.2, 7.63], [-0.0, 2.68, 7.2], [-6.09, 8.59, 9.33], [-0.0, 1.35, 9.41], [-6.09, 5.71, 9.54], [-4.06, 11.43, 11.52], [2.03, 4.27, 11.54], [-0.0, 2.83, 11.43], [-6.09, 8.61, 13.51], [0.0, 1.43, 13.51], [-6.09, 5.74, 13.51], [0.0, 0.0, 15.53], [2.03, 4.3, 15.53], [0.0, 2.87, 15.53], [2.03, 2.87, 17.56], [0.0, 1.43, 17.56], [-6.09, 5.74, 17.56], [0.0, 0.0, 19.59], [2.03, 4.3, 19.59], [0.0, 2.87, 19.59], [2.03, 2.87, 21.62], [0.0, 1.43, 21.62], [-6.09, 5.74, 21.62], [-0.0, 0.02, 23.66], [2.04, 4.32, 23.68], [0.02, 2.9, 23.62], [-6.09, 8.61, 25.68], [0.0, 1.48, 25.63], [-6.09, 5.74, 25.7], [-4.05, 11.42, 27.72], [2.04, 4.35, 27.81], [-0.07, 2.88, 27.65], [-0.0, 5.59, 7.63], [-2.03, 4.2, 7.63], [-0.0, 8.42, 7.2], [-2.03, 2.85, 9.33], [-0.0, 7.09, 9.41], [2.03, 5.71, 9.54], [0.0, 5.7, 11.52], [-2.03, 4.27, 11.54], [-0.0, 8.56, 11.43], [-2.03, 2.87, 13.51], [0.0, 7.17, 13.51], [2.03, 5.74, 13.51], [0.0, 5.74, 15.53], [-2.03, 4.3, 15.53], [-4.06, 2.87, 15.53], [-2.03, 2.87, 17.56], [0.0, 7.17, 17.56], [2.03, 5.74, 17.56], [0.0, 5.74, 19.59], [-2.03, 4.3, 19.59], [-4.06, 2.87, 19.59], [-2.03, 2.87, 21.62], [0.0, 7.17, 21.62], [2.03, 5.74, 21.62], [0.01, 5.76, 23.66], [-2.02, 4.31, 23.67], [-4.06, 2.9, 23.62], [-2.0, 2.88, 25.6], [0.03, 7.19, 25.62], [2.04, 5.73, 25.72], [0.04, 5.83, 27.76], [-1.97, 4.51, 27.88], [0.08, 8.63, 27.6], [-6.0, 6.83, 40.82], [-4.46, 6.94, 38.7], [-6.02, 6.81, 36.48], [-4.48, 6.94, 34.35], [-5.95, 6.81, 32.17], [-4.43, 6.99, 29.93], [-5.63, 4.22, 40.82], [-4.1, 4.33, 38.7], [-5.65, 4.2, 36.48], [-4.1, 4.34, 34.35], [-5.65, 4.21, 32.04], [-4.03, 4.33, 29.88], [-3.79, 8.39, 40.82], [-2.25, 8.51, 38.7], [-3.8, 8.37, 36.48], [-2.27, 8.52, 34.35], [-3.76, 8.37, 32.09], [-2.23, 8.52, 29.97], [-3.05, 3.18, 40.82], [-1.51, 3.29, 38.7], [-3.06, 3.16, 36.48], [-1.53, 3.29, 34.32], [-3.09, 3.16, 32.08], [-1.57, 3.18, 30.05], [-1.21, 7.35, 40.82], [0.33, 7.46, 38.7], [-1.22, 7.33, 36.48], [0.31, 7.47, 34.33], [-1.2, 7.31, 32.09], [0.25, 7.39, 29.96], [-3.42, 5.78, 40.82], [-1.88, 5.9, 38.7], [-3.43, 5.76, 36.48], [-1.9, 5.9, 34.36], [-3.45, 5.77, 32.03], [-1.92, 5.94, 29.91], [-0.47, 2.13, 40.82], [1.07, 2.25, 38.7], [-0.48, 2.11, 36.48], [1.04, 2.26, 34.34], [-0.42, 2.08, 32.03], [1.17, 2.22, 29.92], [1.37, 6.31, 40.82], [2.91, 6.42, 38.7], [1.36, 6.29, 36.48], [2.89, 6.43, 34.38], [1.39, 6.29, 32.05], [2.85, 6.4, 29.66], [-0.84, 4.74, 40.82], [0.7, 4.86, 38.7], [-0.85, 4.72, 36.48], [0.68, 4.87, 34.32], [-0.89, 4.73, 32.08], [0.7, 4.81, 30.0], [-4.16, 11.0, 40.82], [-6.68, 5.38, 38.7], [-4.17, 10.98, 36.48], [-6.69, 5.36, 34.33], [-4.18, 11.03, 32.06], [-6.57, 5.46, 29.94], [1.74, 3.7, 40.82], [-4.83, 9.55, 38.7], [1.73, 3.68, 36.48], [-4.85, 9.56, 34.33], [1.73, 3.68, 32.07], [-4.83, 9.64, 30.09]], "largest_force_eV_per_A": 0.036}, "notes_on_the_results": {"warnings": ["The slab of VFeSb carries a field, by which its levels are put 0.25 eV lower at the interface than in its middle. The values are less sure for that.", "Alone, the slab of VFeSb has states deep in its gap, as a face that isn't fully reconstructed does. Its bare levels, the dipole and the work may therefore be far from a real surface's, and so may the line-up where the crystals hardly bond."]}, "run_times": ["structure search with the learned potential PET-MAD and D3 (165 atoms): 201 s on 16 vCPUs (Intel Xeon).", "r²SCAN+rVV10 potentials and edges of a bulk crystal in our DFT code (3 atoms): 7 s on 16 vCPUs (Intel Xeon).", "HSE06 band edges of a bulk crystal in our DFT code (3 atoms): 13 s on 16 vCPUs (AMD EPYC).", "r²SCAN+rVV10 relaxation of a slab in our DFT code, 3 runs (66 to 165 atoms): 93 to 1,249 s each on 16 vCPUs (Intel Xeon).", "r²SCAN+rVV10 single point of a slab in our DFT code (165 atoms): 699 s on 60 vCPUs (Intel Xeon).", "r²SCAN+rVV10 single point of a slab in our DFT code, 2 runs (66 to 99 atoms): 55 to 316 s each on 16 vCPUs (Intel Xeon)."]}